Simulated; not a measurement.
{"formula": "Ba4SnP", "space_group": "P4/mmm", "property": "orbital make-up of the electronic states", "method": {"name": "r²SCAN, with Löwdin's projections of the states", "program": "our DFT code", "known_error": "In our tests on 61 crystals, our DFT code and VASP agreed within 0.05 eV on a centre and 1 point on a share nine times in ten, but another choice of orbitals often changes a share by 10 to 60% of itself, and typically moves a centre by 0.1 eV, or by 0.3 for an early metal's d and 0.7 for a metal's p."}, "notes": ["Our DFT code projects the states on free atoms' orbitals, made orthogonal by Löwdin's method, and our own script averages over energy, so counts and shares are approximate.", "A shell's centre is the mean energy of the middle 80% of its filled states, over all its element's atoms, and its marks are the means around their 10% and 90% points. Its count includes its share of the bonds, so a formally empty shell has one too.", "Energies are from the Fermi level, and states are counted down to −17 eV. A shell may have gaps between its marks, so its centre is a mean and needn't be a level. Weight in a distant band can pull a mark far out, and the centre too.", "Densities of states are of both spins, and are converged to about 5%, except beside narrow peaks and in dips. Those at the Fermi level are averaged over about 0.1 eV, so beside a steep edge they take in its tail.", "The rest of the states lies in shells that aren't named, such as most elements' outer s, or in no orbital, as between the atoms. Most metals' empty p shells aren't projected on, so their neighbours' counts and shares take in part of that weight.", "The empty d shell of Ba is projected on for the shares, and not for the counts.", "The d shell of Ba is wide enough to take in part of the neighbours' states, so its weight at the Fermi level can be too high.", "These states are calculated without spin–orbit coupling, which would split Ba 5p and Sn 5p."], "caution": "The crystal's structure or ground state is in some doubt; see the notes after the results.", "values": {"filled_shells": {"Ba 5p": {"electrons_per_atom": 6.0, "centre_eV": -14.61, "lower_mark_eV": -15.0, "upper_mark_eV": -14.3}, "Sn 5s": {"electrons_per_atom": 1.7, "centre_eV": -6.61, "lower_mark_eV": -6.7, "upper_mark_eV": -6.5}, "Sn 5p": {"electrons_per_atom": 4.4, "centre_eV": -1.19, "lower_mark_eV": -2.4, "upper_mark_eV": -0.8}, "P 3p": {"electrons_per_atom": 4.9, "centre_eV": -2.38, "lower_mark_eV": -2.7, "upper_mark_eV": -1.7}}, "states_at_the_fermi_level_per_eV_per_atom": 0.27, "mean_states_per_eV_per_atom_in_ranges_from_the_fermi_level": {"−1.5 to 0 eV": 0.68, "−0.3 to 0 eV": 0.2, "0 to 0.3 eV": 0.53, "0 to 1.5 eV": 0.93}, "shares_at_the_fermi_level_percent": {"Ba 5d": 82, "Sn 5p": 5, "P 3p": 2, "Sn 5s": 1, "the rest": 11}, "states_at_the_fermi_level_per_eV_per_atom_of_its_element": {"Ba 5d": 0.33, "Sn 5s": 0.014, "Sn 5p": 0.075, "P 3p": 0.033}}, "structure": {"cell": {"a": 5.671, "c": 8.057}, "sites": [["Ba", "4i", 0, 0.5, 0.2682], ["Sn", "1a", 0, 0, 0], ["P", "1d", 0.5, 0.5, 0.5]], "relaxed_in": "r²SCAN", "starting_structure": "a guess, made by putting other elements into a known structure and scaling its cell"}, "ground_state": {"method": "r²SCAN", "program": "our DFT code", "energy_above_hull_meV_per_atom": 32, "magnetic_order": "ferromagnetic", "kind_of_order_is_decided_in_this_method": false}, "notes_on_the_results": {"notes": ["Within 1.5 eV of the Fermi level the density of states, per eV and atom and averaged over about 0.1 eV, is highest (1.62) at +1.35 eV. Within 1.5 eV of the Fermi level it is lowest (0.19) at −0.20 eV.", "The remaining notes are on the crystal's structure and ground state.", "The magnetic order is undecided, since a rougher run with opposed spins, which are slight within the atomic spheres, ended near or below parallel spins and wasn't followed up. DFT often gives a metal weak moments that the real one lacks, so this one's may not be real."]}, "run_times": {"this_property": ["Our DFT code, r²SCAN single point with density of states, 2 runs (6 atoms, 180 k-points, 1,152-point k-mesh for the density of states, spin-polarised): 31 to 32 s each on 16 vCPUs (AMD EPYC).", "Of these, the runs added for the analysis of the shells (methods run: r²SCAN) used 8.5 vCPU-minutes.", "Of these, the runs added for the analysis of the Fermi level (methods run: r²SCAN) used 8.3 vCPU-minutes.", "A calculation may also rest on runs that weren't added for it."]}}